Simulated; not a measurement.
{"formula": "Al4GeS4", "space_group": "Pa-3", "property": "effective masses", "method": {"name": "r²SCAN without spin–orbit coupling or phonons, as the bare bands' conductivity masses, averaged over each edge's carriers at 300 K", "program": "The DFT code and BoltzTraP2 26.3.1", "known_error": "In our tests against HSE06 with spin–orbit coupling, r²SCAN's mean masses were 8% off for the electrons of 12 semiconductors and 13% off for the holes of nine, which were mostly too light."}, "notes": ["The distance to the next band is the least at one k-point, among the states within 0.1 eV of the edge.", "Spin–orbit coupling splits a degenerate valence top, and in our tests on nine cubic crystals made the holes' density-of-states mass 1.8 times lighter.", "Coordinates of k are in the reciprocal axes of the conventional cell.", "The remaining notes are on the crystal's structure and ground state.", "The gap in r²SCAN is typically 20 to 30% too narrow, by our tests."], "structure": {"cell": {"a": 11.526}, "sites": [["Al", "8c", 0.2213, 0.2213, 0.2213], ["Al", "24d", 0.0384, 0.5691, 0.7227], ["Ge", "8c", 0.0982, 0.0982, 0.0982], ["S", "8c", 0.4158, 0.4158, 0.4158], ["S", "24d", 0.0883, 0.7492, 0.159]], "relaxed_in": "r²SCAN", "starting_structure": "a guess, made by putting other elements into another crystal's structure, and relaxing or resizing it with learned potentials"}, "values": {"electron_mass_mₑ": 0.85, "electron_density_of_states_mass_mₑ": 2.8, "effective_density_of_conduction_states_at_300_K_per_cm3": 1.2e+20, "conduction_bottom_at": "near k = (0.33, 0, 0)", "distance_to_the_next_conduction_band_eV": 0.0, "hole_mass_mₑ": 1.7, "hole_density_of_states_mass_mₑ": 3.3, "effective_density_of_valence_states_at_300_K_per_cm3": 1.5e+20, "valence_top_at": "Γ", "distance_to_the_next_valence_band_eV": 0.0}, "ground_state": {"method": "r²SCAN", "program": "dft", "energy_above_hull_meV_per_atom": 0, "magnetic_order": "none"}, "notes_on_the_results": {"notes": ["Three bands meet at the valence top, to within 5 meV."]}, "run_times": {"this_property": ["r²SCAN single point with band energies, 7 runs (72 atoms, 2×2×2 k-mesh): from 12 s (bands at 1 k-point) to 7.5 min (bands at 320 k-points) on 16 vCPUs (AMD EPYC), summing to 21 min.", "BoltzTraP2, band interpolation and Boltzmann transport (72 atoms, 19 bands, 352 irreducible k-points): 7 s on 4 vCPUs (AMD EPYC).", "Together these used 5.7 vCPU-hours."]}}